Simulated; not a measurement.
{"material": "Pm-3m Mg₃NF₃(100) on P6₃/mmc InSe(0001)", "family": "junctions of semiconductors and insulators", "design": {"substrate": "InSe", "film": "Mg3NF3", "fit": 1}, "method": "One abrupt interface between two stoichiometric slabs in vacuum, at 0 K, with the film strained to the substrate. Indices are on the axes of each space group's standard setting. Each crystal was relaxed beforehand in r²SCAN+rVV10 in VASP. The learned potential PET-MAD ranked its faces and endings, and with D3 chose the arrangement, and but for magnetic metals and some other magnets set the film's thinning and inner displacements and each slab's far face, which DFT holds as they are. r²SCAN+rVV10 in our DFT code (PAW, 480 eV, dipole correction) relaxed up to 6 Å on each side of the interface, and the same atoms of each slab alone, for up to three pairs of endings. The values are those of the pair with the highest work of separation less the cost of its two cuts, which is the potential's less what the bare slabs gain in DFT. Band edges are those of the unstrained bulk crystals in HSE06, plus any spin–orbit shift from r²SCAN in VASP, lined up by the atoms' potentials in each slab's middle, and followed to the interface along any field there.", "check_against_measurements": {"summary": "The valence offsets were compared with published measurements on 103 pairs, whatever face was measured, and the conduction offsets on 40, many of them derived from measured gaps. They were 0.91 and 0.93 eV off (root mean square). Half of the valence offsets were within 0.38 eV, but 19 missed by over 1 eV, and the worst by 3.9 eV. Sorted afterwards, those with a face that is said to be made neutral by a partly filled plane, or with a warning of a field, did no better than predicting no change, and those with a gap of over 6 eV were about 1.2 eV off. The work and the dipole are unchecked. About a fifth of the library was added after this comparison: most of its magnets, ordered alloys and semimetals, every crystal of over 24 atoms, and those with Pr, Nd or a noble gas.", "properties": {"valence offset": {"bar": "missed, with a mean error in a change of 0.92 eV, against a bar of 0.35 and 1.76 for predicting no change", "least_change_taken_as_resolved": "0.95 eV"}, "conduction offset": {"bar": "missed, with a mean error in a change of 0.70 eV, against a bar of 0.35 and 1.42 for predicting no change", "least_change_taken_as_resolved": "0.95 eV"}}}, "warnings": ["Nothing tests how far the two crystals would react in time, or whether this interface could be grown. Other faces, endings or oxygen contents can give very different values."], "substrate": {"formula": "InSe", "space_group": "P6_3/mmc", "lattice_lengths_A": [4.026, 4.026, 16.911], "face": "(0001)", "cells_in_the_ending": 1, "outer_planes_before_relaxing": "Se, In at 1.3 Å", "on_the_relaxed_bare_face": "each element's outermost atom lies at a depth of 0.0 Å for Se and 1.3 Å for In", "hse06_gap_eV": 1.12, "r2scan_rvv10_gap_without_spin_orbit_coupling_eV": 0.81, "spin_orbit_coupling_included": true, "bare_ionisation_energy_eV": 5.69, "bare_electron_affinity_eV": 4.57}, "film": {"formula": "Mg3NF3", "space_group": "Pm-3m", "lattice_lengths_A": [4.181, 4.181, 4.181], "face": "(100)", "cells_in_the_ending": 1, "outer_planes_before_relaxing": "Mg₂NF, MgF₂ at 2.1 Å", "on_the_relaxed_bare_face": "each element's outermost atom lies at a depth of 0.0 Å for F, 0.2 Å for Mg and 0.3 Å for N", "note": "The lattice lengths are the unstrained crystal's, and the bare levels the strained film's.", "hse06_gap_eV": 5.48, "r2scan_rvv10_gap_without_spin_orbit_coupling_eV": 4.52, "spin_orbit_coupling_included": false, "bare_ionisation_energy_eV": 5.75, "bare_electron_affinity_eV": 0.27}, "fit": "5 cells of Mg₃NF₃(100) on 6 of InSe(0001), with [010] along [11-20], in 84.2 Å² and 247 atoms; the film is strained by +0.1% and −3.7% in the plane and +1.2% along its normal", "values": {"valence_offset_eV": -0.38, "conduction_offset_eV": 3.98, "work_of_separation_J_per_m2": 0.29, "shortest_distance_across_A": 3.17, "interface_dipole_eV": -0.33, "alignment": "straddling (type I), with the lower conduction edge in InSe and the higher valence edge in InSe"}, "standard_errors": {}, "definitions": {"valence_offset_eV": "The film's valence edge less the substrate's.", "conduction_offset_eV": "The film's conduction edge less the substrate's.", "work_of_separation_J_per_m2": "The energy to part the interface into two relaxed slabs, with the film still strained.", "shortest_distance_across_A": "The shortest distance between an atom of the substrate and one of the film.", "interface_dipole_eV": "How far joining raises the film's levels against the substrate's, from where a common vacuum level puts them."}, "search": ["the learned potential PET-MAD, with D3's dispersion, relaxed 32 placings of 2 pairs of endings, and has a work of separation of 0.42 J/m² for this one", "InSe ends, before relaxing and in one cell of its face, in Se, In at 1.3 Å", "Mg₃NF₃ ends, before relaxing and in one cell of its face, in Mg₂NF, MgF₂ at 2.1 Å"], "other_endings": ["in the same DFT with Mg₃NF₃ ending in MgF₂, Mg₂NF at 2.1 Å, which ranks 0.04 J/m² behind: valence offset +0.32 eV, conduction offset +4.68 eV, dipole +0.03 eV and work of separation 0.25 J/m², with a bare ionisation energy of 5.40 eV for Mg₃NF₃ and Mg–Se nearest across (its joined cell's furthest atom, of F, moved 0.10 Å; less sure, for charge in r²SCAN's own bands)"], "bonding": "shortest distance across 3.17 Å (Mg–Se, the film's atom first); contacts within 1.17 times their covalent radii and 0.7 Å of both atoms' shortest: none", "structure": {"cell_A": [[4.026, 0.0, 0.0], [0.0, 20.918, 0.0], [0.0, 0.0, 57.6]], "symbols": "Se In In Se Se In In Se Se In In Se Se In In Se Se In In Se Se In In Se Se In In Se Se In In Se Se In In Se Se In In Se Se In In Se Se In In Se Se In In Se Se In In Se Se In In Se Se In In Se Se In In Se Se In In Se Mg F F Mg Mg N F Mg F F Mg Mg N F Mg F F Mg Mg N F Mg F F Mg Mg N F Mg F F Mg Mg N F Mg F F Mg Mg N F Mg F F Mg Mg N F Mg F F Mg Mg N F Mg F F Mg Mg N F Mg F F Mg Mg N F Mg F F Mg Mg N F Mg F F Mg Mg N F Mg F F Mg Mg N F Mg F F Mg Mg N F Mg F F Mg Mg N F Mg F F Mg Mg N F Mg F F Mg Mg N F Mg F F Mg Mg N F Mg F F Mg Mg N F Mg F F Mg Mg N F Mg F F Mg Mg N F Mg F F Mg Mg N F Mg F F Mg Mg N F Mg F F Mg Mg N F Mg F F Mg Mg N F", "substrate_atoms": 72, "positions_from_the_learned_potential_A": [[0.01, 2.33, 6.51], [2.02, 1.17, 7.78], [2.01, 1.16, 10.58], [0.0, 2.32, 11.84], [2.01, 1.16, 14.97], [0.0, 2.32, 16.24], [0.0, 2.32, 19.03], [2.01, 1.16, 20.3], [0.0, 2.32, 23.43], [2.01, 1.16, 24.68], [2.03, 1.16, 27.47], [0.02, 2.29, 28.77], [2.02, 5.82, 6.51], [0.01, 4.66, 7.78], [0.0, 4.65, 10.58], [2.01, 5.81, 11.84], [0.0, 4.65, 14.97], [2.01, 5.81, 16.24], [2.01, 5.81, 19.03], [0.0, 4.65, 20.3], [2.01, 5.81, 23.43], [4.03, 4.65, 24.69], [0.01, 4.64, 27.51], [2.03, 5.81, 28.79], [0.01, 9.3, 6.51], [2.02, 8.14, 7.78], [2.01, 8.13, 10.58], [0.0, 9.3, 11.84], [2.01, 8.13, 14.97], [0.0, 9.3, 16.24], [0.0, 9.3, 19.03], [2.01, 8.13, 20.3], [0.0, 9.3, 23.43], [2.01, 8.14, 24.69], [2.03, 8.14, 27.5], [0.01, 9.32, 28.78], [2.02, 12.79, 6.51], [0.01, 11.63, 7.78], [0.0, 11.62, 10.58], [2.01, 12.78, 11.84], [0.0, 11.62, 14.97], [2.01, 12.78, 16.24], [2.01, 12.78, 19.03], [0.0, 11.62, 20.3], [2.01, 12.78, 23.43], [4.03, 11.62, 24.68], [0.01, 11.61, 27.46], [2.02, 12.76, 28.74], [0.01, 16.28, 6.51], [2.02, 15.11, 7.78], [2.01, 15.11, 10.58], [0.0, 16.27, 11.84], [2.01, 15.11, 14.97], [0.0, 16.27, 16.24], [0.0, 16.27, 19.03], [2.01, 15.11, 20.3], [0.0, 16.27, 23.43], [2.01, 15.1, 24.68], [2.01, 15.11, 27.47], [4.02, 16.26, 28.77], [2.02, 19.76, 6.51], [0.01, 18.6, 7.78], [0.0, 18.59, 10.58], [2.01, 19.76, 11.84], [0.0, 18.59, 14.97], [2.01, 19.76, 16.24], [2.01, 19.76, 19.03], [0.0, 18.59, 20.3], [2.01, 19.76, 23.43], [0.0, 18.6, 24.68], [0.01, 18.58, 27.48], [2.03, 19.76, 28.76], [0.09, 20.44, 50.99], [0.09, 1.62, 51.04], [2.1, 20.44, 51.09], [2.1, 20.44, 48.95], [0.09, 1.61, 48.95], [0.09, 20.44, 48.92], [2.1, 1.62, 48.91], [0.09, 20.44, 46.81], [0.09, 1.62, 46.81], [2.1, 20.44, 46.81], [2.1, 20.44, 44.69], [0.09, 1.62, 44.69], [0.09, 20.44, 44.69], [2.1, 1.62, 44.69], [0.09, 20.44, 42.58], [0.09, 1.62, 42.58], [2.1, 20.44, 42.58], [2.1, 20.44, 40.46], [0.09, 1.62, 40.46], [0.09, 20.44, 40.46], [2.1, 1.62, 40.46], [0.09, 20.44, 38.35], [0.09, 1.62, 38.35], [2.1, 20.44, 38.35], [2.1, 20.44, 36.19], [0.09, 1.61, 36.22], [0.09, 20.45, 36.23], [2.1, 1.62, 36.25], [0.09, 20.47, 34.06], [0.08, 1.61, 34.09], [2.1, 20.44, 34.13], [2.1, 20.42, 31.66], [0.08, 1.62, 31.89], [0.08, 20.44, 31.96], [2.09, 1.62, 31.61], [0.09, 16.26, 50.99], [0.09, 18.35, 51.04], [2.1, 16.26, 51.09], [2.1, 16.26, 48.95], [0.09, 18.35, 48.95], [0.09, 16.26, 48.92], [2.1, 18.35, 48.91], [0.09, 16.26, 46.81], [0.09, 18.35, 46.81], [2.1, 16.26, 46.81], [2.1, 16.26, 44.69], [0.09, 18.35, 44.69], [0.09, 16.26, 44.69], [2.1, 18.35, 44.69], [0.09, 16.26, 42.58], [0.09, 18.35, 42.58], [2.1, 16.26, 42.58], [2.1, 16.26, 40.46], [0.09, 18.35, 40.46], [0.09, 16.26, 40.46], [2.1, 18.35, 40.46], [0.09, 16.26, 38.35], [0.09, 18.35, 38.35], [2.1, 16.26, 38.35], [2.1, 16.26, 36.23], [0.09, 18.36, 36.22], [0.09, 16.26, 36.25], [2.1, 18.35, 36.24], [0.09, 16.25, 34.13], [0.08, 18.36, 34.12], [2.1, 16.26, 34.16], [2.1, 16.26, 31.91], [0.08, 18.34, 32.05], [0.09, 16.26, 32.07], [2.1, 18.32, 31.75], [0.09, 12.07, 50.99], [0.09, 14.17, 51.04], [2.1, 12.07, 51.09], [2.1, 12.07, 48.95], [0.09, 14.17, 48.95], [0.09, 12.07, 48.92], [2.1, 14.17, 48.91], [0.09, 12.07, 46.81], [0.09, 14.17, 46.81], [2.1, 12.07, 46.81], [2.1, 12.08, 44.69], [0.09, 14.17, 44.69], [0.09, 12.08, 44.69], [2.1, 14.17, 44.69], [0.09, 12.08, 42.58], [0.09, 14.17, 42.58], [2.1, 12.08, 42.58], [2.1, 12.08, 40.46], [0.09, 14.17, 40.46], [0.09, 12.08, 40.46], [2.1, 14.17, 40.46], [0.09, 12.08, 38.35], [0.09, 14.17, 38.35], [2.1, 12.08, 38.35], [2.1, 12.07, 36.19], [0.09, 14.16, 36.22], [0.09, 12.07, 36.23], [2.1, 14.17, 36.25], [0.09, 12.04, 34.06], [0.08, 14.15, 34.12], [2.1, 12.07, 34.13], [2.1, 12.09, 31.65], [0.09, 14.17, 32.04], [0.08, 12.07, 31.96], [2.1, 14.19, 31.74], [0.09, 7.89, 50.99], [0.09, 9.98, 51.04], [2.1, 7.89, 51.09], [2.1, 7.89, 48.95], [0.09, 9.98, 48.95], [0.09, 7.89, 48.92], [2.1, 9.98, 48.91], [0.09, 7.89, 46.81], [0.09, 9.98, 46.81], [2.1, 7.89, 46.81], [2.1, 7.89, 44.69], [0.09, 9.98, 44.69], [0.09, 7.89, 44.69], [2.1, 9.98, 44.69], [0.09, 7.89, 42.58], [0.09, 9.98, 42.58], [2.1, 7.89, 42.58], [2.1, 7.89, 40.46], [0.09, 9.98, 40.46], [0.09, 7.89, 40.46], [2.1, 9.98, 40.46], [0.09, 7.89, 38.35], [0.09, 9.98, 38.35], [2.1, 7.89, 38.35], [2.1, 7.89, 36.22], [0.09, 9.99, 36.22], [0.09, 7.89, 36.24], [2.1, 9.98, 36.24], [0.09, 7.92, 34.1], [0.08, 9.98, 34.09], [2.1, 7.91, 34.13], [2.1, 7.88, 31.91], [0.08, 9.97, 31.89], [0.08, 7.88, 32.01], [2.09, 9.97, 31.62], [0.09, 3.71, 50.99], [0.09, 5.8, 51.04], [2.1, 3.71, 51.09], [2.1, 3.71, 48.95], [0.09, 5.8, 48.95], [0.09, 3.71, 48.92], [2.1, 5.8, 48.91], [0.09, 3.71, 46.81], [0.09, 5.8, 46.81], [2.1, 3.71, 46.81], [2.1, 3.71, 44.69], [0.09, 5.8, 44.69], [0.09, 3.71, 44.69], [2.1, 5.8, 44.69], [0.09, 3.71, 42.58], [0.09, 5.8, 42.58], [2.1, 3.71, 42.58], [2.1, 3.71, 40.46], [0.09, 5.8, 40.46], [0.09, 3.71, 40.46], [2.1, 5.8, 40.46], [0.09, 3.71, 38.35], [0.09, 5.8, 38.35], [2.1, 3.71, 38.35], [2.1, 3.7, 36.21], [0.09, 5.8, 36.22], [0.09, 3.7, 36.24], [2.1, 5.8, 36.24], [0.09, 3.68, 34.1], [0.09, 5.8, 34.14], [2.1, 3.68, 34.13], [2.1, 3.72, 31.89], [0.09, 5.8, 32.05], [0.08, 3.71, 32.01], [2.1, 5.79, 31.99]], "relaxed_positions_A": [[0.01, 2.33, 6.51], [2.02, 1.17, 7.78], [2.01, 1.16, 10.58], [0.0, 2.32, 11.84], [2.01, 1.16, 14.97], [0.0, 2.32, 16.24], [0.0, 2.32, 19.03], [2.01, 1.16, 20.3], [0.0, 2.32, 23.43], [2.01, 1.16, 24.68], [2.02, 1.15, 27.46], [0.01, 2.3, 28.75], [2.02, 5.82, 6.51], [0.01, 4.66, 7.78], [0.0, 4.65, 10.58], [2.01, 5.81, 11.84], [0.0, 4.65, 14.97], [2.01, 5.81, 16.24], [2.01, 5.81, 19.03], [0.0, 4.65, 20.3], [2.01, 5.81, 23.43], [4.03, 4.65, 24.69], [0.0, 4.63, 27.49], [2.01, 5.81, 28.74], [0.01, 9.3, 6.51], [2.02, 8.14, 7.78], [2.01, 8.13, 10.58], [0.0, 9.3, 11.84], [2.01, 8.13, 14.97], [0.0, 9.3, 16.24], [0.0, 9.3, 19.03], [2.01, 8.13, 20.3], [0.0, 9.3, 23.43], [2.01, 8.14, 24.69], [2.02, 8.16, 27.48], [0.01, 9.32, 28.76], [2.02, 12.79, 6.51], [0.01, 11.63, 7.78], [0.0, 11.62, 10.58], [2.01, 12.78, 11.84], [0.0, 11.62, 14.97], [2.01, 12.78, 16.24], [2.01, 12.78, 19.03], [0.0, 11.62, 20.3], [2.01, 12.78, 23.43], [4.03, 11.63, 24.69], [0.0, 11.63, 27.47], [2.02, 12.79, 28.73], [0.01, 16.28, 6.51], [2.02, 15.11, 7.78], [2.01, 15.11, 10.58], [0.0, 16.27, 11.84], [2.01, 15.11, 14.97], [0.0, 16.27, 16.24], [0.0, 16.27, 19.03], [2.01, 15.11, 20.3], [0.0, 16.27, 23.43], [2.01, 15.11, 24.68], [2.01, 15.12, 27.46], [4.02, 16.27, 28.75], [2.02, 19.76, 6.51], [0.01, 18.6, 7.78], [0.0, 18.59, 10.58], [2.01, 19.76, 11.84], [0.0, 18.59, 14.97], [2.01, 19.76, 16.24], [2.01, 19.76, 19.03], [0.0, 18.59, 20.3], [2.01, 19.76, 23.43], [0.0, 18.6, 24.69], [0.0, 18.59, 27.47], [2.02, 19.75, 28.74], [0.08, 20.44, 51.01], [0.08, 1.61, 51.06], [2.09, 20.44, 51.11], [2.09, 20.44, 48.97], [0.08, 1.61, 48.97], [0.08, 20.44, 48.94], [2.09, 1.61, 48.92], [0.08, 20.44, 46.83], [0.08, 1.61, 46.83], [2.1, 20.44, 46.83], [2.1, 20.44, 44.71], [0.08, 1.61, 44.71], [0.08, 20.44, 44.71], [2.1, 1.61, 44.71], [0.08, 20.44, 42.6], [0.08, 1.61, 42.6], [2.1, 20.44, 42.6], [2.1, 20.44, 40.48], [0.08, 1.61, 40.48], [0.08, 20.44, 40.48], [2.1, 1.61, 40.48], [0.08, 20.44, 38.37], [0.08, 1.61, 38.37], [2.1, 20.44, 38.37], [2.1, 20.44, 36.22], [0.08, 1.61, 36.25], [0.08, 20.44, 36.24], [2.1, 1.62, 36.24], [0.08, 20.46, 34.1], [0.08, 1.62, 34.1], [2.1, 20.45, 34.11], [2.1, 20.43, 31.84], [0.08, 1.62, 31.96], [0.08, 20.44, 31.99], [2.09, 1.62, 31.68], [0.08, 16.25, 51.01], [0.08, 18.35, 51.06], [2.09, 16.25, 51.11], [2.09, 16.25, 48.97], [0.08, 18.35, 48.97], [0.08, 16.25, 48.94], [2.09, 18.35, 48.92], [0.08, 16.26, 46.83], [0.08, 18.35, 46.83], [2.1, 16.26, 46.83], [2.1, 16.26, 44.71], [0.08, 18.35, 44.71], [0.08, 16.26, 44.71], [2.1, 18.35, 44.71], [0.08, 16.26, 42.6], [0.08, 18.35, 42.6], [2.1, 16.26, 42.6], [2.1, 16.26, 40.48], [0.08, 18.35, 40.48], [0.08, 16.26, 40.48], [2.1, 18.35, 40.48], [0.08, 16.26, 38.37], [0.08, 18.35, 38.37], [2.1, 16.26, 38.37], [2.1, 16.26, 36.25], [0.08, 18.35, 36.25], [0.08, 16.26, 36.25], [2.1, 18.35, 36.24], [0.09, 16.26, 34.15], [0.08, 18.36, 34.12], [2.1, 16.26, 34.14], [2.1, 16.26, 31.98], [0.08, 18.35, 32.05], [0.09, 16.26, 32.05], [2.1, 18.33, 31.79], [0.08, 12.07, 51.01], [0.08, 14.16, 51.06], [2.09, 12.07, 51.11], [2.09, 12.07, 48.97], [0.08, 14.16, 48.97], [0.08, 12.07, 48.94], [2.09, 14.16, 48.92], [0.08, 12.07, 46.83], [0.08, 14.16, 46.83], [2.1, 12.07, 46.83], [2.1, 12.07, 44.71], [0.08, 14.17, 44.71], [0.08, 12.07, 44.71], [2.1, 14.17, 44.71], [0.08, 12.07, 42.6], [0.08, 14.17, 42.6], [2.1, 12.07, 42.6], [2.1, 12.07, 40.48], [0.08, 14.17, 40.48], [0.08, 12.07, 40.48], [2.1, 14.17, 40.48], [0.08, 12.07, 38.37], [0.08, 14.17, 38.37], [2.1, 12.07, 38.37], [2.1, 12.07, 36.22], [0.08, 14.16, 36.25], [0.08, 12.07, 36.24], [2.1, 14.17, 36.24], [0.08, 12.06, 34.1], [0.08, 14.16, 34.12], [2.1, 12.07, 34.11], [2.1, 12.08, 31.84], [0.08, 14.16, 32.04], [0.08, 12.07, 31.99], [2.1, 14.18, 31.78], [0.08, 7.89, 51.01], [0.08, 9.98, 51.06], [2.09, 7.89, 51.11], [2.09, 7.89, 48.97], [0.08, 9.98, 48.97], [0.08, 7.89, 48.94], [2.09, 9.98, 48.92], [0.08, 7.89, 46.83], [0.08, 9.98, 46.83], [2.1, 7.89, 46.83], [2.1, 7.89, 44.71], [0.08, 9.98, 44.71], [0.08, 7.89, 44.71], [2.1, 9.98, 44.71], [0.08, 7.89, 42.6], [0.08, 9.98, 42.6], [2.1, 7.89, 42.6], [2.1, 7.89, 40.48], [0.08, 9.98, 40.48], [0.08, 7.89, 40.48], [2.1, 9.98, 40.48], [0.08, 7.89, 38.37], [0.08, 9.98, 38.37], [2.1, 7.89, 38.37], [2.1, 7.89, 36.24], [0.08, 9.98, 36.25], [0.08, 7.89, 36.25], [2.1, 9.98, 36.24], [0.08, 7.9, 34.13], [0.08, 9.98, 34.1], [2.1, 7.91, 34.12], [2.1, 7.88, 31.95], [0.08, 9.98, 31.96], [0.08, 7.88, 32.02], [2.09, 9.98, 31.69], [0.08, 3.7, 51.01], [0.08, 5.8, 51.06], [2.09, 3.7, 51.11], [2.09, 3.7, 48.97], [0.08, 5.8, 48.97], [0.08, 3.7, 48.94], [2.09, 5.8, 48.92], [0.08, 3.7, 46.83], [0.08, 5.8, 46.83], [2.1, 3.71, 46.83], [2.1, 3.71, 44.71], [0.08, 5.8, 44.71], [0.08, 3.71, 44.71], [2.1, 5.8, 44.71], [0.08, 3.71, 42.6], [0.08, 5.8, 42.6], [2.1, 3.71, 42.6], [2.1, 3.71, 40.48], [0.08, 5.8, 40.48], [0.08, 3.71, 40.48], [2.1, 5.8, 40.48], [0.08, 3.71, 38.37], [0.08, 5.8, 38.37], [2.1, 3.71, 38.37], [2.1, 3.7, 36.24], [0.08, 5.8, 36.25], [0.08, 3.7, 36.25], [2.1, 5.8, 36.24], [0.08, 3.69, 34.13], [0.08, 5.8, 34.14], [2.1, 3.69, 34.12], [2.1, 3.71, 31.95], [0.08, 5.8, 32.06], [0.08, 3.71, 32.01], [2.1, 5.8, 31.96]], "largest_force_eV_per_A": 0.019}, "run_times": ["structure search with the learned potential PET-MAD and D3 (247 atoms): 679 s on 16 vCPUs (AMD EPYC).", "r²SCAN+rVV10 potentials and edges of a bulk crystal in our DFT code, 2 runs (7 to 8 atoms): 8 to 17 s each on 16 vCPUs (Intel Xeon).", "HSE06 band edges of a bulk crystal in our DFT code, 2 runs (7 to 8 atoms): 4 to 14 s each on 16 vCPUs (Intel Xeon).", "r²SCAN+rVV10 relaxation of a slab in our DFT code, 5 runs (72 to 247 atoms): 95 to 1,949 s each on 16 vCPUs (AMD EPYC).", "r²SCAN+rVV10 single point of a slab in our DFT code, 5 runs (72 to 247 atoms): 119 to 1,148 s each on 16 vCPUs (AMD EPYC)."]}